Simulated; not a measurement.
{"formula": "CeMnH5", "space_group": "Cmcm", "property": "Bader charges", "method": {"name": "r²SCAN, with Bader's analysis of the density", "program": "our DFT code", "known_error": "In our tests on over 100 crystals, our DFT code's and VASP's mean charges of an element differed by 0.01 e in the median, and by about 0.3 e at most, in perchlorates, where our DFT code's match a calculation with all the electrons."}, "notes": ["A Bader charge is not an oxidation state: in a salt it's usually smaller, and in an alloy it also counts how the atoms share the space.", "Our own script averages the atoms' charges, and gives any maximum of the density on a bond between two like atoms of a non-metal or metalloid to those atoms.", "Electrons between the atoms, as in an electride, count as an atom's unless the density has a maximum there.", "The remaining notes are on the crystal's structure and ground state.", "r²SCAN leaves the 4f electron of trivalent Ce at the Fermi level, which can make an insulator a metal. A partly filled 4f shell has several states in r²SCAN, and a calculation can end in one that is up to 0.1 eV per atom above the lowest.", "r²SCAN can give a metal moments that are too large, or that the real one lacks, and can choose the wrong order."], "caution": "The crystal's structure or ground state is in some doubt; see the notes after the results.", "values": {"mean_charges_e": {"Ce": 1.85, "Mn": 0.69, "H": -0.51}, "mean_basin_volumes_Å3": {"Ce": 18.1, "Mn": 10.6, "H": 6.2}}, "structure": {"cell": {"a": 4.809, "b": 7.968, "c": 6.21}, "sites": [["Ce", "4c", 0, 0.3486, 0.25], ["Mn", "4a", 0, 0, 0], ["H", "4c", 0, 0.9023, 0.25], ["H", "16h", 0.2477, 0.3775, 0.5726]], "relaxed_in": "r²SCAN", "starting_structure": "a guess, made by putting other elements into another crystal's structure, and relaxing or resizing it with learned potentials"}, "ground_state": {"method": "r²SCAN", "program": "our DFT code", "energy_above_hull_meV_per_atom": 10, "magnetic_order": "ferrimagnetic"}, "notes_on_the_results": {"notes": ["The remaining notes are on the crystal's structure and ground state.", "The crystal's relaxation began in space group C2/m with 14 atoms in the primitive cell, and ended within 0.03 Å of the higher symmetry of space group Cmcm.", "The ground state's bands, in r²SCAN, touch or overlap only slightly, and that functional can close a real gap."]}, "run_times": {"this_property": ["Our DFT code, r²SCAN single point with Bader charges (14 atoms, 768 k-points, spin-polarised): 2.2 min on 16 vCPUs (Intel Xeon)."]}}